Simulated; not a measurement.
{"formula": "RaAsF", "space_group": "Cmcm", "property": "plasma frequency and Fermi velocity", "method": {"name": "r²SCAN+rVV10", "program": "The DFT code and BoltzTraP2 26.3.1", "known_error": "In our tests on 28 metals, its plasma frequencies missed the measured ones by 13% in the median and were mostly too high, most of all in the magnets Fe and FeSn, at 1.7 and 2.6 times the measured."}, "notes": ["BoltzTraP2 interpolated the bands from 616 irreducible k-points. The sums over the Fermi surface are at 300 K, without spin–orbit coupling. The plasma frequency is Drude's, unscreened. All electrons are taken to have one mean free path λ, which isn't calculated. Correlations that make electrons heavier are left out.", "The remaining notes are on the crystal's structure and ground state.", "Nearly all the compounds of Ra from which the hull is built are copies of like elements' compounds, so a missing competing phase is likelier than usual."], "values": {"plasma_frequency_eV": 3.22, "rms_fermi_velocity_1e5_m_per_s": 7.4, "resistivity_times_mean_free_path_1e-16_ohm_m2": 37.9, "lowest_plasma_frequency_eV": 0.22, "highest_plasma_frequency_eV": 5.15, "resistivity_times_mean_free_path_along_best_axis_1e-16_ohm_m2": 16.7, "resistivity_times_mean_free_path_along_worst_axis_1e-16_ohm_m2": null}, "structure": {"cell": {"a": 4.662, "b": 15.078, "c": 4.313}, "sites": [["Ra", "4c", 0, 0.1483, 0.25], ["As", "4c", 0, 0.4569, 0.25], ["F", "4c", 0, 0.7428, 0.25]], "relaxed_in": "r²SCAN+rVV10", "starting_structure": "a guess, made by putting other elements into another crystal's structure, with its cell estimated from like compounds, by learned potentials and a fit to DFT's volumes"}, "ground_state": {"method": "r²SCAN+rVV10", "program": "dft", "energy_above_hull_meV_per_atom": 0, "magnetic_order": "none"}, "notes_on_the_results": {"notes": ["The plasma frequency is 5.15 eV along c, 2.12 along a and 0.22 along b, with a root mean square of 3.22. On their own k-mesh, these sums have 0.18 states per eV and atom at the Fermi level.", "The resistivity times λ is 16.7 × 10⁻¹⁶ Ω m² along c, 52.5 along a and 5500 along b, with a harmonic mean of 37.9. A product of over 999 isn't given as a value, since it is only rough, and the k-mesh's noise can make it far too low."]}, "run_times": {"this_property": ["r²SCAN+rVV10 single point with band energies (6 atoms, 280 k-points, bands at 98 k-points): 38 s on 4 vCPUs (Intel Xeon).", "r²SCAN+rVV10 single point with band energies, 4 runs (6 atoms, 280 k-points): from 19 s (bands at 320 k-points) to 34 s (bands at 616 k-points) on 16 vCPUs (Intel Xeon), summing to 98 s.", "BoltzTraP2, band interpolation and Boltzmann transport, 3 runs (6 atoms, 2 bands): from 3 s (98 irreducible k-points) to 3 s (616 irreducible k-points) on 4 vCPUs (Intel Xeon), summing to 9 s.", "Together these used 29 vCPU-minutes."]}}